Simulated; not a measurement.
{"property": "how strain changes a point defect's energies", "host": "polar orthorhombic HfO2", "formula": "HfO2", "defect": "F on a site of O paired with a vacancy of Hf", "symbol": "F_O–v_Hf", "method": "Plane-wave PAW DFT, in a supercell of 144 sites with one k-point away from Γ, Gaussian smearing of 0.01 eV and no symmetry, at 0 K and without vibrations, dispersion or spin–orbit coupling. Each charge starts from its own lowest site, structure and spin, which a search of many sites, rebonded shapes and random moves had found in r²SCAN and HSE06, without strain and with an older build. HSE06 relaxed the atoms to 0.005 eV/Å without strain, and to 0.01 at each strain of the series. DD-r²SCAN and r²SCAN each moved the atoms again, without strain. Each method has its own lattice and elastic constants, and its cutoff's middle is 510 eV in HSE06, 570 eV in DD-r²SCAN and 570 eV in r²SCAN. DD-r²SCAN is a dielectric-dependent global hybrid on r²SCAN, whose 21.2% of exact exchange is the inverse of r²SCAN's optical permittivity. Each relaxed cell was searched for lower electronic states. A strained one starts from the unstrained structure and magnetic order, so another form may come lower under strain. Dipoles come from the stress less the perfect supercell's, averaged over the defect's own symmetry. Charged formation energies have Kumagai and Oba's correction, with r²SCAN's static permittivity and its slope in the strain. Their dipoles take the band edge's own slope, in place of the program's estimated offset.", "known_error": "Against measurements, and as a share of their mean size, HSE06 missed the volumes of 12 dopants in Si, Ge, GaAs and diamond by 20% on average, the pressure shifts of 16 levels in Si, Ge, GaAs and InP by 19%, and the traceless dipoles of 6 defects in Si and diamond by 26%, with every clear sign right. Most of those levels' shifts are largely the band's own. No other host was checked, and so no oxide or nitride.", "definitions": "Strain and stress are positive in tension. The conventional cell's a lies along x and its b in the plane of x and y, and tensors are listed as xx, yy, zz, yz, xz and xy. The elastic dipole is minus the formation energy's slope in the strain, with the atoms' chemical potentials fixed. The relaxation volume is that energy's slope in the pressure, where 1 Å³ is 6.24 meV/GPa. It's the crystal's change of volume at a fixed number of sites. An atom's listed neighbours are only its nearest, and may leave out bonds that are over about a tenth longer. So these volumes and the series leave out the new site that a vacancy's atom may take elsewhere, which its formation volume and enthalpy would include. A charged defect's values depend on where its electrons go, and have the Fermi level tied to the valence band's top unless they name the conduction band. Where a strain splits either edge, dipoles and slopes take its mean, while the series takes the highest valence state and the lowest conduction one. Under biaxial strain the crystal is a film on the named plane with a free face, and under uniaxial stress a bar along the named direction with free sides, both by linear elasticity. The values hold only for the printed form and its copies under the host's symmetry. Any form on an unlike site or along an unlike bond wasn't strained, though it can lie close in energy and have slopes of the other sign.", "notes": ["By the search it can also take the charge -5, 0 and +1, at which it wasn't strained."], "host_crystal": {"space_group": "Pca2_1", "a_b_c_Å": {"HSE06": [5.245, 5.034, 5.061], "DD-r²SCAN": [5.226, 5.017, 5.043], "r²SCAN": [5.246, 5.03, 5.059]}, "volume_per_atom_Å3": {"HSE06": 11.14, "DD-r²SCAN": 11.02, "r²SCAN": 11.12}, "bulk_modulus_GPa": {"HSE06": 222, "DD-r²SCAN": 235, "r²SCAN": 223}, "elastic_constants_in_HSE06_GPa": {"C11": 384, "C12": 146, "C13": 108, "C22": 425, "C23": 134, "C33": 416, "C44": 100, "C55": 93, "C66": 137}, "band_gap_eV": {"HSE06": 6.09, "DD-r²SCAN": 6.9, "r²SCAN": 4.94}, "gap_under_pressure_meV_per_GPa": {"HSE06": 8.8, "DD-r²SCAN": 11.3, "r²SCAN": 11.1}, "dipole_to_add_per_unit_charge_for_the_conduction_band_in_HSE06_eV": [-0.1, 2.9, 3.4, 0.0, 0.0, 0.0]}, "states": [{"charge": -1, "net_spin_μB": 0, "structure_in_HSE06": {"point_group_within_0.1_Å": "1", "in_words": "One F has 2 Hf at 2.05 to 2.13 Å, and lies 0.29 Å from a site of O, which in the perfect crystal has 3 neighbours at a mean 2.10 Å. One O lies between the sites, with 1 O at 1.45 Å and 1 Hf at 2.11 Å. A site of O, which in the perfect crystal has 3 neighbours at a mean 2.10 Å, is empty, with 2 Hf at 2.19 to 2.29 Å from its middle. A site of Hf, which in the perfect crystal has 7 neighbours at a mean 2.15 Å, is empty, with 5 O at 2.12 to 2.50 Å and 1 F at 2.39 Å from its middle. The host's other largest moves are O by 0.39 Å.", "nearest_atoms_Å": ["F 0.59 -0.04 1.98", "O 0.11 0.41 -0.98", "O 1.55 0.18 -1.03", "Hf -0.33 1.73 2.44", "Hf -0.14 1.61 -2.70", "Hf 2.38 -1.11 2.43", "O -1.45 -2.07 1.19", "Hf -2.68 1.67 -0.03", "O 1.37 -2.45 1.25", "O 1.29 -2.56 -1.52", "O -1.66 -2.20 -1.53"]}, "Bader_charges_and_volumes_in_HSE06": "F -0.79 e and 12.2 Å³; O -0.66 e and 14.0 Å³; the perfect host's Hf +2.78 e and 9.7 Å³; the perfect host's O -1.39 e and 11.9 Å³", "elastic_dipole_eV": {"HSE06": [-1.4, 9.2, 13.5, 2.7, -0.9, -1.0], "DD-r²SCAN": [-1.8, 9.0, 13.7, 2.8, -1.0, -0.9], "r²SCAN": [-2.1, 8.5, 13.0, 2.7, -0.9, -0.8]}, "relaxation_volume_Å3": {"HSE06": 4.9, "DD-r²SCAN": 4.7, "r²SCAN": 4.5}, "relaxation_volume_with_the_Fermi_level_at_the_conduction_band_Å3": {"HSE06": 3.5, "DD-r²SCAN": 2.9, "r²SCAN": 2.7}, "slopes_of_the_formation_energy": {"meV_per_%_of_biaxial_strain": {"(0 0 1)": {"HSE06": 1, "DD-r²SCAN": 10, "r²SCAN": 13}}, "meV_per_%_of_strain_under_uniaxial_stress": {"[1 0 0]": {"HSE06": 64, "DD-r²SCAN": 70, "r²SCAN": 69}}}}, {"charge": -3, "net_spin_μB": 0, "structure_in_HSE06": {"point_group_within_0.1_Å": "1", "in_words": "One F has 2 Hf at 2.13 to 2.15 Å and 1 O at 2.44 Å, and lies on a site of O, which in the perfect crystal has 3 neighbours at a mean 2.10 Å. A site of Hf, which in the perfect crystal has 7 neighbours at a mean 2.15 Å, is empty, with 1 F at 2.11 Å and 6 O at 2.27 to 2.51 Å from its middle. The host's other largest moves are O by 0.45 Å.", "nearest_atoms_Å": ["F -0.44 0.88 -0.37", "Hf 0.13 1.83 -2.19", "Hf -2.21 1.83 0.41", "O -1.08 -1.91 1.69", "O 2.26 0.23 -0.47", "O 1.75 -2.35 1.75", "O 1.68 -2.43 -1.00", "O -1.15 3.16 -0.89", "O -1.27 -2.01 -1.01", "O 0.98 0.09 2.64"]}, "Bader_charges_and_volumes_in_HSE06": "F -0.80 e and 13.3 Å³", "elastic_dipole_eV": {"HSE06": [4.6, 13.4, 15.2, 0.0, 1.1, -1.4], "DD-r²SCAN": [4.9, 13.2, 15.1, 0.3, 1.2, -1.6], "r²SCAN": [4.2, 12.2, 14.5, 0.1, 1.1, -1.5]}, "relaxation_volume_Å3": {"HSE06": 7.8, "DD-r²SCAN": 7.5, "r²SCAN": 7.3}, "relaxation_volume_with_the_Fermi_level_at_the_conduction_band_Å3": {"HSE06": 3.6, "DD-r²SCAN": 2.0, "r²SCAN": 1.9}, "slopes_of_the_formation_energy": {"meV_per_%_of_biaxial_strain": {"(0 0 1)": {"HSE06": -91, "DD-r²SCAN": -91, "r²SCAN": -77}}, "meV_per_%_of_strain_under_uniaxial_stress": {"[1 0 0]": {"HSE06": 19, "DD-r²SCAN": 18, "r²SCAN": 20}}}}], "levels": [{"transition": "(-1/-3)", "notes": ["These charges' lowest forms are different centres, on unlike sites, along unlike axes or with their parts exchanged. So this level and its shifts hold only if the defect can move from one to the other."], "above_the_valence_band_eV": {"HSE06": 1.74, "DD-r²SCAN": 2.04, "r²SCAN": 0.85}, "growth_of_its_distance_from_the_valence_band_meV_per_GPa": {"HSE06": 9, "DD-r²SCAN": 9, "r²SCAN": 9}, "growth_of_its_distance_from_the_conduction_band_meV_per_GPa": {"HSE06": 0, "DD-r²SCAN": 3, "r²SCAN": 3}}], "agreement_of_the_methods": "Each of the defect's volumes and slopes has 3 methods. Of the 9 that aren't close to zero, they agree on every sign, and their range is a median 11% of the largest size. They agree on the order of the charges' volumes.", "series_in_HSE06": {"hydrostatic_pressure": {"volume_change_%": [-1.5, 0.0, 1.5], "pressure_GPa": [3.48, 0.0, -3.15], "band_gap_eV": [6.121, 6.085, 6.062], "charge_-1": {"change_in_formation_energy_meV": [94, 0, -105], "mean_distance_from_F_to_its_2_nearest_Hf_Å": [2.085, 2.093, 2.101], "mean_distance_from_an_empty_site_of_Hf_to_its_neighbours_less_any_that_has_left_its_site_Å": [2.307, 2.337, 2.367]}, "charge_-3": {"change_in_formation_energy_meV": [150, 0, -157], "mean_distance_from_F_to_its_2_nearest_Hf_Å": [2.136, 2.14, 2.144], "mean_distance_from_an_empty_site_of_Hf_to_its_neighbours_Å": [2.332, 2.354, 2.378]}, "(-1/-3)_between_different_centres_above_the_valence_band_eV": [1.765, 1.737, 1.711]}, "biaxial_strain_on_(0 0 1)": {"strain_%": [-2.0, -1.0, 0.0, 1.0, 2.0], "stress_GPa": [-10.51, -5.04, 0.0, 4.52, 8.34], "volume_change_per_unit_strain": 1.42, "band_gap_eV": [6.093, 6.098, 6.085, 6.081, 6.102], "rise_of_the_valence_top_beyond_its_mean_slope_meV": [17, -2, 0, -3, -18], "charge_-1": {"change_in_formation_energy_meV": [-122, -24, 0, -18, -66], "mean_distance_from_F_to_its_2_nearest_Hf_Å": [2.067, 2.08, 2.093, 2.107, 2.12], "mean_distance_from_an_empty_site_of_Hf_to_its_neighbours_less_any_that_has_left_its_site_Å": [2.29, 2.313, 2.337, 2.363, 2.39]}, "charge_-3": {"change_in_formation_energy_meV": [4, 65, 0, -104, -219], "mean_distance_from_F_to_its_2_nearest_Hf_Å": [2.136, 2.138, 2.14, 2.141, 2.141], "mean_distance_from_an_empty_site_of_Hf_to_its_neighbours_Å": [2.317, 2.334, 2.354, 2.375, 2.398]}, "(-1/-3)_between_different_centres_above_the_valence_band_eV": [1.8, 1.781, 1.737, 1.694, 1.66]}, "uniaxial_stress_along_[1 0 0]": {"strain_%": [-1.0, 0.0, 1.0], "stress_GPa": [-3.36, 0.0, 3.11], "volume_change_per_unit_strain": 0.54, "band_gap_eV": [6.071, 6.085, 6.102], "charge_-1": {"change_in_formation_energy_meV": [-71, 0, 56], "mean_distance_from_F_to_its_2_nearest_Hf_Å": [2.089, 2.093, 2.097], "mean_distance_from_an_empty_site_of_Hf_to_its_neighbours_less_any_that_has_left_its_site_Å": [2.326, 2.337, 2.348]}, "charge_-3": {"change_in_formation_energy_meV": [-26, 0, 15], "mean_distance_from_F_to_its_2_nearest_Hf_Å": [2.135, 2.14, 2.143], "mean_distance_from_an_empty_site_of_Hf_to_its_neighbours_Å": [2.345, 2.354, 2.362]}, "(-1/-3)_between_different_centres_above_the_valence_band_eV": [1.76, 1.737, 1.716]}}, "run_times": ["HSE06 relaxation and search for lower states of the perfect supercell, in the DFT code (144 atoms): 43 s on one H200.", "HSE06 relaxation and search for lower states, in the DFT code, 2 runs (143 atoms): 39 to 50 s each on one H200.", "HSE06 relaxations and searches for lower states under strain of the perfect supercell, in the DFT code, 3 runs (144 atoms): 71 to 142 s each on one H200.", "HSE06 relaxations and searches for lower states under strain, in the DFT code, 2 runs (143 atoms): 278 to 286 s each on one H200.", "DD-r²SCAN relaxation and search for lower states of the perfect supercell, in the DFT code (144 atoms): 57 s on one H100.", "DD-r²SCAN relaxation and search for lower states, in the DFT code, 2 runs (143 atoms): 54 to 58 s each on one H200.", "r²SCAN relaxation and search for lower states of the perfect supercell, in the DFT code (144 atoms): 171 s on 16 vCPUs (AMD EPYC).", "r²SCAN relaxation and search for lower states, in the DFT code, 2 runs (143 atoms): 199 to 273 s each on 16 vCPUs (AMD EPYC)."]}